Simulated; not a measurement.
{"material": "Fm-3m NaCl(100) on Pmc2₁ AlInN₂(100) [wurtzite (11-20)]", "family": "junctions of semiconductors and insulators", "design": {"substrate": "AlInN2", "film": "NaCl", "fit": 1}, "method": "One abrupt interface between two stoichiometric slabs in vacuum, at 0 K, with the film strained to the substrate. Indices are on the axes of each space group's standard setting. Each crystal was relaxed beforehand in r²SCAN+rVV10 in VASP. The learned potential PET-MAD ranked its faces and endings, and with D3 chose the arrangement, and but for magnetic metals and some other magnets set the film's thinning and inner displacements and each slab's far face, which DFT holds as they are. r²SCAN+rVV10 in our DFT code (PAW, 480 eV, dipole correction) relaxed up to 6 Å on each side of the interface, and the same atoms of each slab alone, for up to three pairs of endings. The values are those of the pair with the highest work of separation less the cost of its two cuts, which is the potential's less what the bare slabs gain in DFT. Band edges are those of the unstrained bulk crystals in HSE06, plus any spin–orbit shift from r²SCAN in VASP, lined up by the atoms' potentials in each slab's middle, and followed to the interface along any field there.", "check_against_measurements": {"summary": "The valence offsets were compared with published measurements on 103 pairs, whatever face was measured, and the conduction offsets on 40, many of them derived from measured gaps. They were 0.91 and 0.93 eV off (root mean square). Half of the valence offsets were within 0.38 eV, but 19 missed by over 1 eV, and the worst by 3.9 eV. Sorted afterwards, those with a face that is said to be made neutral by a partly filled plane, or with a warning of a field, did no better than predicting no change, and those with a gap of over 6 eV were about 1.2 eV off. The work and the dipole are unchecked. About a fifth of the library was added after this comparison: most of its magnets, ordered alloys and semimetals, every crystal of over 24 atoms, and those with Pr, Nd or a noble gas.", "properties": {"valence offset": {"bar": "missed, with a mean error in a change of 0.92 eV, against a bar of 0.35 and 1.76 for predicting no change", "least_change_taken_as_resolved": "0.95 eV"}, "conduction offset": {"bar": "missed, with a mean error in a change of 0.70 eV, against a bar of 0.35 and 1.42 for predicting no change", "least_change_taken_as_resolved": "0.95 eV"}}}, "known_limit": "Our DFT code often warns that a k-mesh, which is shifted off Γ, lacks the crystal's symmetry. For 107 bulk crystals with that warning, the HSE06 gaps were within 0.1 eV of VASP's. Its effect on the slabs is untested.", "warnings": ["Under this face, AlInN₂'s ordered cell has planes with unlike shares of In and Al, where a random alloy's are alike. So its bare levels and the values belong to this ordering and ending, and needn't be the alloy's.", "AlInN₂ is a small ordered cell, which stands for a crystal whose mixed atoms are usually disordered. Its gap and band edges may differ from a random one's by a few tenths of an eV.", "Nothing tests how far the two crystals would react in time, or whether this interface could be grown. Other faces, endings or oxygen contents can give very different values."], "substrate": {"formula": "AlInN2", "space_group": "Pmc2_1", "lattice_lengths_A": [3.288, 5.762, 5.368], "face": "(100)", "cells_in_the_ending": 1, "outer_planes_before_relaxing": "Al₂N₂, In₂N₂ at 1.6 Å", "on_the_relaxed_bare_face": "each element's outermost atom lies at a depth of 0.0 Å for N, 0.3 Å for Al and 1.6 Å for In", "hse06_gap_eV": 2.51, "r2scan_rvv10_gap_without_spin_orbit_coupling_eV": 1.75, "spin_orbit_coupling_included": true, "bare_ionisation_energy_eV": 6.79, "bare_electron_affinity_eV": 4.28}, "film": {"formula": "NaCl", "space_group": "Fm-3m", "lattice_lengths_A": [5.551, 5.551, 5.551], "face": "(100)", "cells_in_the_ending": 1, "outer_planes_before_relaxing": "NaCl, NaCl at 2.8 Å", "on_the_relaxed_bare_face": "each element's outermost atom lies at a depth of 0.0 Å for Cl and 0.1 Å for Na", "note": "The lattice lengths are the unstrained crystal's, and the bare levels the strained film's.", "hse06_gap_eV": 6.69, "r2scan_rvv10_gap_without_spin_orbit_coupling_eV": 6.02, "spin_orbit_coupling_included": false, "bare_ionisation_energy_eV": 7.54, "bare_electron_affinity_eV": 0.85}, "fit": "2 cells of NaCl(100) on 1 of AlInN₂(100), with [010] along [001], in 30.9 Å² and 76 atoms; the film is strained by +3.8% and −3.3% in the plane and +0.2% along its normal", "values": {"valence_offset_eV": -3.15, "conduction_offset_eV": 1.02, "work_of_separation_J_per_m2": 1.12, "shortest_distance_across_A": 2.29, "interface_dipole_eV": -2.4, "alignment": "straddling (type I), with the lower conduction edge in AlInN₂ and the higher valence edge in AlInN₂"}, "standard_errors": {}, "definitions": {"valence_offset_eV": "The film's valence edge less the substrate's.", "conduction_offset_eV": "The film's conduction edge less the substrate's.", "work_of_separation_J_per_m2": "The energy to part the interface into two relaxed slabs, with the film still strained.", "shortest_distance_across_A": "The shortest distance between an atom of the substrate and one of the film.", "interface_dipole_eV": "How far joining raises the film's levels against the substrate's, from where a common vacuum level puts them."}, "search": ["the learned potential PET-MAD, with D3's dispersion, relaxed 32 placings of 2 pairs of endings, and has a work of separation of 1.21 J/m² for this one", "AlInN₂ ends, before relaxing and in one cell of its face, in Al₂N₂, In₂N₂ at 1.6 Å", "NaCl ends, before relaxing and in one cell of its face, in NaCl, NaCl at 2.8 Å", "AlInN₂'s indices are on its ordered cell's axes, and its (100) is the (11-20) face of its parent wurtzite"], "other_endings": ["in the same DFT with AlInN₂ ending in In₂N₂, Al₂N₂ at 1.6 Å, which ranks 0.04 J/m² behind: valence offset −2.60 eV, conduction offset +1.57 eV, dipole −0.78 eV and work of separation 1.08 J/m², with a bare ionisation energy of 5.71 eV for AlInN₂ and Na–N nearest across (its joined cell's furthest atom, of Na, moved 0.18 Å)"], "bonding": "shortest distance across 2.29 Å (Na–N, the film's atom first); contacts within 1.17 times their covalent radii and 0.7 Å of both atoms' shortest: Na–N 6.5 per nm² at 2.29 Å, Cl–Al 6.5 per nm² at 2.54 Å", "structure": {"cell_A": [[5.368, 0.0, 0.0], [0.0, 5.762, 0.0], [0.0, 0.0, 50.4]], "symbols": "In In N N Al Al N N In In N N Al Al N N In In N N Al Al N N In In N N Al Al N N In In N N Al Al N N In In N N Al Al N N Na Cl Na Cl Na Cl Na Cl Na Cl Na Cl Na Cl Na Cl Na Cl Na Cl Na Cl Na Cl Na Cl Na Cl", "substrate_atoms": 48, "positions_from_the_learned_potential_A": [[0.07, 4.85, 6.8], [2.76, 0.91, 6.8], [2.13, 4.69, 6.76], [4.81, 1.07, 6.76], [2.67, 3.81, 8.32], [5.36, 1.95, 8.32], [4.55, 3.65, 8.3], [1.87, 2.11, 8.3], [5.36, 4.75, 9.98], [2.67, 1.01, 9.98], [2.18, 4.67, 9.99], [4.86, 1.1, 9.98], [2.7, 3.81, 11.62], [0.01, 1.96, 11.62], [4.57, 3.65, 11.62], [1.89, 2.11, 11.62], [0.0, 4.75, 13.26], [2.69, 1.01, 13.26], [2.19, 4.67, 13.26], [4.87, 1.09, 13.26], [2.7, 3.81, 14.91], [0.01, 1.96, 14.91], [4.57, 3.65, 14.91], [1.89, 2.11, 14.91], [0.0, 4.75, 16.55], [2.69, 1.01, 16.55], [2.19, 4.67, 16.55], [4.87, 1.09, 16.55], [2.7, 3.81, 18.19], [0.01, 1.96, 18.19], [4.57, 3.65, 18.19], [1.89, 2.11, 18.19], [0.0, 4.75, 19.84], [2.69, 1.01, 19.84], [2.19, 4.67, 19.84], [4.87, 1.09, 19.84], [2.7, 3.8, 21.46], [0.02, 1.97, 21.46], [4.58, 3.67, 21.49], [1.9, 2.09, 21.49], [5.35, 4.78, 23.18], [2.67, 0.98, 23.18], [2.16, 4.67, 23.09], [4.84, 1.08, 23.09], [2.73, 3.66, 24.56], [0.05, 2.1, 24.56], [4.53, 3.66, 24.75], [1.85, 2.09, 24.75], [2.2, 1.43, 43.54], [2.2, 4.3, 43.64], [2.2, 4.31, 40.83], [4.88, 4.3, 40.8], [2.19, 1.42, 38.03], [2.19, 4.31, 38.03], [2.19, 4.31, 35.24], [4.88, 4.31, 35.24], [2.19, 1.42, 32.46], [2.19, 4.31, 32.46], [2.19, 4.33, 29.72], [2.19, 1.45, 29.66], [2.19, 1.47, 26.92], [2.17, 4.5, 26.82], [4.88, 4.31, 43.54], [4.88, 1.42, 43.64], [4.89, 1.43, 40.83], [2.2, 1.42, 40.8], [4.88, 4.31, 38.03], [4.88, 1.42, 38.03], [4.88, 1.42, 35.24], [2.19, 1.42, 35.24], [4.88, 4.31, 32.46], [4.88, 1.42, 32.46], [4.88, 1.41, 29.72], [4.88, 4.29, 29.66], [4.88, 4.29, 26.92], [4.85, 1.26, 26.82]], "relaxed_positions_A": [[0.07, 4.85, 6.8], [2.76, 0.91, 6.8], [2.13, 4.69, 6.76], [4.81, 1.07, 6.76], [2.67, 3.81, 8.32], [5.36, 1.95, 8.32], [4.55, 3.65, 8.3], [1.87, 2.11, 8.3], [5.36, 4.75, 9.98], [2.67, 1.01, 9.98], [2.18, 4.67, 9.99], [4.86, 1.1, 9.98], [2.7, 3.81, 11.62], [0.01, 1.96, 11.62], [4.57, 3.65, 11.62], [1.89, 2.11, 11.62], [0.0, 4.75, 13.26], [2.69, 1.01, 13.26], [2.19, 4.67, 13.26], [4.87, 1.09, 13.26], [2.7, 3.81, 14.91], [0.01, 1.96, 14.91], [4.57, 3.65, 14.91], [1.89, 2.11, 14.91], [0.0, 4.75, 16.55], [2.69, 1.01, 16.55], [2.19, 4.67, 16.55], [4.87, 1.09, 16.55], [2.7, 3.81, 18.19], [0.01, 1.96, 18.19], [4.57, 3.65, 18.19], [1.89, 2.11, 18.19], [0.0, 4.75, 19.84], [2.69, 1.01, 19.84], [2.19, 4.67, 19.84], [4.87, 1.09, 19.84], [2.7, 3.8, 21.46], [0.01, 1.97, 21.46], [4.58, 3.67, 21.49], [1.9, 2.09, 21.49], [5.36, 4.77, 23.18], [2.67, 0.99, 23.18], [2.16, 4.67, 23.1], [4.85, 1.09, 23.1], [2.74, 3.65, 24.56], [0.06, 2.11, 24.56], [4.54, 3.67, 24.78], [1.85, 2.09, 24.78], [2.2, 1.44, 43.58], [2.2, 4.31, 43.69], [2.21, 4.32, 40.87], [4.89, 4.31, 40.84], [2.2, 1.43, 38.07], [2.2, 4.31, 38.07], [2.2, 4.31, 35.29], [4.88, 4.31, 35.29], [2.2, 1.43, 32.51], [2.2, 4.31, 32.51], [2.2, 4.33, 29.72], [2.2, 1.46, 29.72], [2.2, 1.46, 26.95], [2.18, 4.48, 26.9], [4.88, 4.32, 43.58], [4.89, 1.43, 43.69], [4.89, 1.44, 40.87], [2.2, 1.43, 40.84], [4.88, 4.31, 38.07], [4.88, 1.43, 38.07], [4.88, 1.43, 35.29], [2.2, 1.43, 35.29], [4.88, 4.31, 32.51], [4.88, 1.43, 32.51], [4.88, 1.41, 29.72], [4.88, 4.29, 29.72], [4.88, 4.3, 26.95], [4.86, 1.28, 26.9]], "largest_force_eV_per_A": 0.052}, "run_times": ["structure search with the learned potential PET-MAD and D3 (76 atoms): 160 s on 16 vCPUs (AMD EPYC).", "r²SCAN+rVV10 potentials and edges of a bulk crystal in our DFT code, 2 runs (2 to 8 atoms): 4 to 5 s each on 16 vCPUs (AMD EPYC).", "HSE06 band edges of a bulk crystal in our DFT code, 2 runs (2 to 8 atoms): 5 to 9 s each on 16 vCPUs (AMD EPYC, Intel Xeon).", "r²SCAN+rVV10 relaxation of a slab in our DFT code, 5 runs (28 to 76 atoms): 19 to 184 s each on 16 vCPUs (AMD EPYC, Intel Xeon).", "r²SCAN+rVV10 single point of a slab in our DFT code, 5 runs (28 to 76 atoms): 10 to 38 s each on 16 vCPUs (AMD EPYC)."]}